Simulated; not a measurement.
{"formula": "BaMnC", "space_group": "P4/nmm", "property": "altermagnetism and spin splitting", "method": {"name": "r²SCAN+rVV10", "program": "dft", "known_error": "Its classing of a given order agreed with a second analysis for all 137 antiferromagnets in our tests, so it is as sure as the calculated order and structure."}, "notes": ["The remaining notes are on the crystal's structure and ground state.", "r²SCAN+rVV10 can give a metal moments that are too large, or that the real one lacks, and can choose the wrong order."], "values": {"is_altermagnet": false, "largest_spin_moment_within_a_sphere_μB": 1.99}, "structure": {"origin_choice": 2, "cell": {"a": 3.54, "c": 9.76}, "sites": [["Ba", "2c", 0.25, 0.25, 0.2893], ["Mn", "2a", 0.75, 0.25, 0], ["C", "2c", 0.25, 0.25, 0.9028]], "relaxed_in": "r²SCAN+rVV10", "starting_structure": "a guess, made by putting other elements into a known structure and scaling its cell"}, "ground_state": {"method": "r²SCAN+rVV10", "program": "dft", "energy_above_hull_meV_per_atom": 50, "magnetic_order": "antiferromagnetic"}, "notes_on_the_results": {"notes": ["In the calculated order, spins are parallel out to 9.02 Å, and opposed in all of the Mn–Mn pairs at 9.76 Å and in none at 10.01 Å. The real crystal's pattern can be another.", "It isn't an altermagnet, since a translation takes one spin's atoms to the other's, which makes the two spins' bands the same at every k-point. None of the orders that were searched is one."]}}